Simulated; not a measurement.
{"film": "amorphous In–Ga oxide (In:Ga = 1:2)", "defect": "one added O", "series": "Added O atoms in amorphous In–Ga oxide (In:Ga = 1:2), from site to site", "method": "Plane-wave PAW DFT in our DFT code, at the one k-point (¼, ¼, ¼) and at the film's own fixed lattice. r²SCAN found the structures, with the middle of a smooth cutoff at 330 eV in the searches and then at 540 eV. HSE06, DD-PBE0 and HISS are single points at those structures, at 510 eV. DD-PBE0 has 1/ε∞ = 0.284 of exact exchange, by the film's calculated ε∞, and HISS is a double range-separated hybrid. An even number of electrons was relaxed without spin, and then tested for a lower magnetic state in r²SCAN, but in the hybrids only at a peroxide's saddles with a narrow gap. \"HSE06, relaxed\" is no single point, but has each structure converged again in HSE06. At each charge DFT relaxed starting structures about the site. Where a first round of those gave a form of the wanted sort, with an even number of electrons, a learned potential proposed more. The lowest form of that sort was taken, which needn't be the lowest in the cell. Where hops were searched, it then settled, step by step, into any lower minimum that it reaches with its charge kept, either over less than 0.2 eV or, if that minimum is no hop away, by a way no higher than its lowest hop. The film wasn't annealed about it. At −2 the added O is an oxide ion like the rest, and is taken to be the one that is left over when all O are matched to the perfect film's sites by the least movement. At 0 two O are bonded, as a peroxide. The first starts lay within about 3.5 Å of the chosen O, and were followed wherever they relaxed to. The charge −1, which has one hole within 4.2 Å of the added O, was searched from their forms. A single hole counts as trapped if two atoms have at least 0.45 of its spin in r²SCAN, by Hirshfeld's moments. r²SCAN tends to spread a hole, and to distort the film too little about it. It may find none where a hybrid would, and the hybrids' single points may bind one too weakly. That, or a missed form, would make the correlation energy U too low. So a hole was also relaxed in HSE06 directly, with the metals pushed back from one O near the defect, and the spin set there. It began from r²SCAN's lowest minimum, or from the form with no hole, and r²SCAN's starts may include its result. In \"HSE06, relaxed\", levels and comparisons between sites take the lower of the two forms, unless that hole went over 4.2 Å away. Where it's over 0.1 eV the lower, those comparisons leave out the other methods' values that involve this charge, as a film's means always do. They leave out those values in every method where HSE06's hole didn't stay at the defect, and r²SCAN's lies over 0.2 eV above one that spread or went elsewhere. A hop moves the defect by over 1.5 Å, or changes which anions are bonded to each other. It keeps its charge all the way, and in r²SCAN has a barrier back of at least 0.15 eV. Ways on which the charge leaves for a band weren't aimed at, and don't count. An oxide ion often moves by pushing on the next, so any O within 3 Å of it may make that move. But where the spare's own place moves no more than 1.5 Å, it's called a rearrangement, and isn't ranked among the ion's hops. A peroxide's paths were searched without spin, so a lower one on which its two holes part would be missed. A hop's barrier is r²SCAN's highest saddle over the start, with no zero-point energy or correction for images. Where it has several, those within 0.1 eV of that one were tested too, and some lower ones, as where its prefactor is large. So was every saddle at which a peroxide's bond is over 1.6 Å long, or shared with a third O, as the hybrids raise those. Its rate adds the waiting time over any of them that lengthens the wait by a quarter or more in some method. An untested one may still be the slowest. A rate is along that one way, and counts no time in any minimum but the start. A hop's end may fall further. A single hop may be undone, so these aren't the activation energies of diffusion. Climbing-image nudged elastic bands (NEBs) ran towards the likeliest neighbouring minima. A saddle was sought at each hump, and any that converged was relaxed down both sides, until saddles, or NEBs with no hump, joined the two ends, or a few rounds had run. The lowest hops found are given, with each sort of end in turn. Rates are from harmonic transition-state theory with quantum modes and no thermal expansion, times Skodje and Truhlar's tunnelling factor for a parabolic barrier. A prefactor is one saddle's rate divided by exp(−barrier/kT), so it includes the zero-point energy, which the barrier leaves out. Every method's rate has r²SCAN's prefactor, in which any other mode within 15 cm⁻¹ of zero counts as 15. The modes are the whole cell's, at the lower cutoff. Structures and charges are r²SCAN's. A way that was still unjoined after a few rounds of NEBs was dropped, unless those put it under every joined hop, in which case more were run. In, Ga and Zn count as bonded to O, F or N within 2.65, 2.35 and 2.5 Å, and to Cl within 0.35 more. Two anions are bonded within 2.1 Å, or 2.3 with Cl. A metal's count of O leaves out an added O₂. Its bond to O is broken or made if it passes that length by 0.15 Å on both sides.", "film's_making": "The film is modelled by 8 cubic, periodic and stoichiometric cells of 180 atoms, with no surface and no hydrogen of their own. A learned potential cooled each from a melt, at 10 K/ps from 1,900 to 700 K, at no pressure. r²SCAN relaxed the cells to zero pressure, though a cube keeps a shear stress of about 1 GPa, and aged them: it put a vacancy (neutral, and +2) or a proton at each O, or a hydride beside each metal atom, relaxed, undid that and relaxed again, and kept any form that was over 0.04 eV lower with no O–O or metal–metal bond. A wider search can still find lower ones. A sputtered or ALD film isn't made so, and its structure may differ.", "known_errors": "At 14 sites of seven such defects in two compositions, r²SCAN's search was repeated with about twice the starts and paths. Two, of F and Cl in an O's place, found lower starts and hadn't ended. Of the others' 14 lowest barriers, eight stayed within 0.05 eV, and six fell, by 3 to 23%, so a lower hop is often missed. Converged again in cells four times as large, in r²SCAN at the lower cutoff, 13 barriers moved by 0.06 eV (root mean square; 4% of their mean), and one of them by about 20%. Another, which moves 26 atoms, didn't converge there. At the same structures, 94 r²SCAN barriers, none of them O₂'s, differed in VASP by 0.05 eV (root mean square; 4% of their mean), and the oxide ion's by 9%. Against the RPA at the same structures, 131 barriers of F, Cl, N₂ and the oxide ion differed by 8% in r²SCAN, 4% in HSE06, 5% in DD-PBE0 and 14% in HISS (root mean squares, over their mean of 1.3 eV). But 31 of a peroxide were on average 5% under the RPA's in r²SCAN, and 28% over it in HSE06, 33% in DD-PBE0 and 55% in HISS. These defects' prefactors weren't tested, and nor was the harmonic approximation.", "lab_check": "We know of no measured barrier or rate that is surely this defect's, so these values are unchecked.", "cell": {"atoms": "In24 Ga48 O108", "side_Å": 13.02, "film's_density_g/cm³": 5.82}, "site": "cell 1, site 140, an O that was chosen at random, apart from its cell's others", "charges": [{"charge": "−2", "start": {"it_is": "an oxide ion", "its_anions": [{"atom": "O", "its_metals_(and_how_many_O_each_has)": "Ga at 1.84 Å (4 O), Ga at 1.94 Å (5 O), In at 2.15 Å (5 O)", "Bader_charge_e": -1.3}]}, "other_charges'_lowest_forms,_with_electrons_at_the_conduction_edge": {"0": {"away_Å": 4.1, "over_this_start,_with_that_move_but_no_barrier_eV": {"r²SCAN": 1.87, "HSE06": 2.12, "DD-PBE0": 2.99, "HISS": 2.91, "HSE06, relaxed": 2.18}}, "−1": {"away_Å": 0.3, "over_this_start,_with_that_move_but_no_barrier_eV": {"r²SCAN": 1.23, "HSE06": 1.59, "DD-PBE0": 2.03, "HISS": 2.06, "HSE06, relaxed": 1.61}}}, "search": "43 relaxations at neighbouring places, 27 NEBs and 29 saddles, some of which may be the same", "hops": [{"hop": "the spare oxide ion moves on", "the_spare's_place_moves,_whichever_O_takes_it,_by_Å": 5.81, "saddles_on_the_way": 3, "film's_change": {"furthest_move": "O by 2.66 Å", "move_over_0.5_Å": "4 O and 1 Ga", "bonds_broken": "3 In–O and 1 Ga–O", "bonds_made": "3 In–O and 2 Ga–O"}, "saddle": {"its_unstable_mode_moves_most": "O", "moving_O's_metals": "Ga at 1.77 Å (4 O), Ga at 1.80 Å (5 O)", "atoms_within_3.5_Å_of_the_moving_O_xyz": "O 0.00 0.00 0.00; Ga 0.94 1.43 0.45; Ga -1.54 -0.72 -0.60; O -1.08 -2.34 0.32; O 1.56 1.80 -1.25; In 0.74 0.21 -2.59; O -1.21 -0.62 -2.36; O 2.00 -1.91 0.86; In 0.28 -2.16 2.06; O 2.47 0.89 1.45; O -2.96 0.49 -0.36; O 0.34 -0.36 3.13; O 0.40 2.68 1.77", "imaginary_wavenumber_cm⁻¹": 124}, "end": {"it_is": "an oxide ion", "its_anions": [{"atom": "O", "its_metals_(and_how_many_O_each_has)": "Ga at 1.85 Å (5 O), Ga at 1.93 Å (5 O), Ga at 2.04 Å (5 O)", "Bader_charge_e": -1.33}]}, "end_over_the_start_eV": {"r²SCAN": 0.32, "HSE06": 0.37, "DD-PBE0": 0.39, "HISS": 0.49, "HSE06, relaxed": 0.36}, "barrier_eV": {"r²SCAN": 0.89, "HSE06": 0.88, "DD-PBE0": 0.86, "HISS": 0.81, "HSE06, relaxed": 0.88}, "barrier's_range_across_methods": {"eV": 0.08, "percent_of_their_mean": 9}, "zero-point_change_eV": 0.03, "rates": {"100 °C": {"prefactor_THz": 0.28, "log10_of_the_rate_per_second": {"r²SCAN": -0.6, "HSE06": -0.4, "DD-PBE0": -0.2, "HISS": 0.5, "HSE06, relaxed": -0.4}, "range_in_decades": 1.0}, "250 °C": {"prefactor_THz": 0.34, "log10_of_the_rate_per_second": {"r²SCAN": 2.9, "HSE06": 3.1, "DD-PBE0": 3.2, "HISS": 3.7, "HSE06, relaxed": 3.1}, "range_in_decades": 0.7}, "400 °C": {"prefactor_THz": 0.36, "log10_of_the_rate_per_second": {"r²SCAN": 4.9, "HSE06": 5.0, "DD-PBE0": 5.1, "HISS": 5.5, "HSE06, relaxed": 5.0}, "range_in_decades": 0.6}}}, {"hop": "the spare oxide ion moves on", "the_spare's_place_moves,_whichever_O_takes_it,_by_Å": 4.84, "saddles_on_the_way": 3, "film's_change": {"furthest_move": "O by 2.79 Å", "move_over_0.5_Å": "6 O and 2 Ga", "bonds_broken": "3 In–O and 5 Ga–O", "bonds_made": "3 In–O and 4 Ga–O"}, "saddle": {"its_unstable_mode_moves_most": "Ga", "moving_O's_metals": "Ga at 1.98 Å (5 O), Ga at 2.02 Å (5 O), In at 2.12 Å (6 O)", "atoms_within_3.5_Å_of_the_moving_O_xyz": "O 0.00 0.00 0.00; Ga 0.52 -1.66 0.95; Ga 1.63 0.09 -1.20; In -1.32 1.15 -1.19; Ga -0.60 1.11 2.07; O 2.12 -1.25 0.10; O 0.76 1.74 -1.76; O 0.09 -0.60 2.53; O -1.89 1.77 1.08; O -0.70 -2.82 0.17; O -1.17 0.52 -3.17; O 1.47 -0.41 -3.06; O -3.30 0.43 -0.81", "imaginary_wavenumber_cm⁻¹": 151}, "end": {"it_is": "an oxide ion", "its_anions": [{"atom": "O", "its_metals_(and_how_many_O_each_has)": "Ga at 1.89 Å (5 O), Ga at 1.92 Å (5 O), In at 2.07 Å (6 O)", "Bader_charge_e": -1.32}]}, "end_over_the_start_eV": {"r²SCAN": 0.54, "HSE06": 0.47, "DD-PBE0": 0.43, "HISS": 0.35, "HSE06, relaxed": 0.47}, "barrier_eV": {"r²SCAN": 1.01, "HSE06": 0.97, "DD-PBE0": 0.96, "HISS": 0.94, "HSE06, relaxed": 0.97}, "barrier's_range_across_methods": {"eV": 0.08, "percent_of_their_mean": 8}, "zero-point_change_eV": 0.03, "rates": {"100 °C": {"prefactor_THz": 0.75, "log10_of_the_rate_per_second": {"r²SCAN": -1.8, "HSE06": -1.3, "DD-PBE0": -1.0, "HISS": -0.8, "HSE06, relaxed": -1.3}, "range_in_decades": 1.0}, "250 °C": {"prefactor_THz": 0.93, "log10_of_the_rate_per_second": {"r²SCAN": 2.2, "HSE06": 2.6, "DD-PBE0": 2.8, "HISS": 3.0, "HSE06, relaxed": 2.6}, "range_in_decades": 0.7}, "400 °C": {"prefactor_THz": 1.0, "log10_of_the_rate_per_second": {"r²SCAN": 4.4, "HSE06": 4.7, "DD-PBE0": 4.8, "HISS": 5.0, "HSE06, relaxed": 4.7}, "range_in_decades": 0.6}}}], "barriers_of_the_other_hops_that_were_found,_in_r²SCAN_at_the_lower_cutoff_eV": [1.03, 1.07, 1.42, 1.61, 1.71], "notes": ["While its hops were searched, it settled 0.15 eV under the first search's lowest form, in r²SCAN, and they start from there."]}, {"charge": "0", "start": {"it_is": "a peroxide ion", "bonds": ["O–O at 1.483 Å"], "its_anions": [{"atom": "O", "its_metals_(and_how_many_O_each_has)": "Ga at 1.93 Å (5 O), In at 2.58 Å (7 O)", "Bader_charge_e": -0.73}, {"atom": "O", "its_metals_(and_how_many_O_each_has)": "In at 2.09 Å (7 O), In at 2.22 Å (6 O)", "Bader_charge_e": -0.7}]}, "other_charges'_lowest_forms,_with_electrons_at_the_conduction_edge": {"−1": {"away_Å": 4.2, "over_this_start,_with_that_move_but_no_barrier_eV": {"r²SCAN": -0.64, "HSE06": -0.53, "DD-PBE0": -0.96, "HISS": -0.86, "HSE06, relaxed": -0.57}}, "−2": {"away_Å": 4.1, "over_this_start,_with_that_move_but_no_barrier_eV": {"r²SCAN": -1.87, "HSE06": -2.12, "DD-PBE0": -2.99, "HISS": -2.91, "HSE06, relaxed": -2.18}}}, "search": "36 relaxations at neighbouring places, 15 NEBs and 20 saddles, some of which may be the same", "hops": [{"hop": "the O–O bond passes to another pair of O", "saddles_on_the_way": 4, "film's_change": {"furthest_move": "O by 2.43 Å", "move_over_0.5_Å": "3 O", "bonds_broken": "2 In–O and 2 Ga–O", "bonds_made": "3 In–O and 1 Ga–O"}, "saddle": {"its_unstable_mode_moves_most": "O", "bonds": ["O–O at 1.863 Å", "O–O at 1.994 Å"], "its_anions": [{"atom": "O", "its_metals_(and_how_many_O_each_has)": "Ga at 1.90 Å (4 O), In at 2.33 Å (6 O), In at 2.60 Å (7 O)", "Bader_charge_e": -0.73}, {"atom": "O", "its_metals_(and_how_many_O_each_has)": "Ga at 2.06 Å (6 O), In at 2.15 Å (7 O), In at 2.19 Å (6 O)", "Bader_charge_e": -0.98}, {"atom": "O", "its_metals_(and_how_many_O_each_has)": "In at 2.05 Å (5 O), In at 2.17 Å (6 O)", "Bader_charge_e": -1.05}], "moving_O's_metals": "Ga at 1.90 Å (4 O), In at 2.33 Å (6 O), In at 2.60 Å (7 O)", "atoms_within_3.5_Å_of_the_moving_O_xyz": "O 0.00 0.00 0.00; O -0.72 1.37 1.03; Ga 1.72 0.79 -0.17; O 0.96 -1.47 -0.93; In -0.71 -0.50 2.17; In -1.59 1.86 -0.88; O 2.30 0.26 1.45; O -0.59 1.00 -2.50; In -0.20 -1.10 -2.58; O 1.55 2.62 -0.16; O -2.66 -0.72 1.32; O 0.37 -2.32 2.03; Ga -3.04 -0.98 -0.41; O -2.11 -1.86 -1.72; Ga 0.32 3.14 1.28; In 0.91 -3.27 0.28; O -3.17 0.61 -1.31; O 3.29 0.45 -1.10", "imaginary_wavenumber_cm⁻¹": 254}, "end": {"it_is": "a peroxide ion", "bonds": ["O–O at 1.499 Å"], "its_anions": [{"atom": "O", "its_metals_(and_how_many_O_each_has)": "Ga at 2.03 Å (6 O), In at 2.15 Å (6 O)", "Bader_charge_e": -0.7}, {"atom": "O", "its_metals_(and_how_many_O_each_has)": "Ga at 2.02 Å (5 O), In at 2.18 Å (6 O), In at 2.49 Å (6 O)", "Bader_charge_e": -0.76}]}, "end_over_the_start_eV": {"r²SCAN": 0.53, "HSE06": 0.57, "DD-PBE0": 0.58, "HISS": 0.61, "HSE06, relaxed": 0.56}, "barrier_eV": {"r²SCAN": 1.1, "HSE06": 1.47, "DD-PBE0": 1.56, "HISS": 1.77, "HSE06, relaxed": 1.47}, "barrier's_range_across_methods": {"eV": 0.67, "percent_of_their_mean": 45}, "zero-point_change_eV": -0.03, "rates": {"100 °C": {"prefactor_THz": 19.0, "log10_of_the_rate_per_second": {"r²SCAN": -1.6, "HSE06": -6.6, "DD-PBE0": -7.7, "HISS": -10.6, "HSE06, relaxed": -6.5}, "range_in_decades": 9.0}, "250 °C": {"prefactor_THz": 17.0, "log10_of_the_rate_per_second": {"r²SCAN": 2.6, "HSE06": -1.0, "DD-PBE0": -1.8, "HISS": -3.8, "HSE06, relaxed": -0.9}, "range_in_decades": 6.5}, "400 °C": {"prefactor_THz": 16.0, "log10_of_the_rate_per_second": {"r²SCAN": 5.0, "HSE06": 2.2, "DD-PBE0": 1.6, "HISS": 0.0, "HSE06, relaxed": 2.2}, "range_in_decades": 5.0}}}], "barriers_of_the_other_hops_that_were_found,_in_r²SCAN_at_the_lower_cutoff_eV": [1.18, 1.38, 1.48, 1.7, 1.75, 1.97], "notes": ["In r²SCAN, HSE06, DD-PBE0, HISS and relaxed HSE06, another charge's lowest form lies under the top of every hop that was found, so it may sooner change its charge in a film that has free electrons. Doing so in place may take more."]}], "note_on_the_runs": "A run of rough relaxations has up to four, with the time of all and the steps of the longest.", "run_times": ["rough r²SCAN relaxations of a search, in our DFT code, 21 runs (181 atoms): 318 to 4,040 s each on 4 vCPUs (AMD EPYC, Intel Xeon).", "rough r²SCAN bands, with their saddles and descents, in our DFT code, 42 runs (181 atoms): 268 to 7,518 s each on 4 vCPUs (AMD EPYC, Intel Xeon).", "r²SCAN saddle search and single point, in our DFT code, 3 runs (181 atoms): 235 to 642 s each on 8 vCPUs (AMD EPYC, Intel Xeon).", "single points in HSE06, DD-PBE0, HISS, with the search for lower states, in our DFT code, 6 runs (181 atoms): 44 to 84 s each on one H100.", "HSE06 saddle search and single point, in our DFT code, 3 runs (181 atoms): 32 to 37 s each on one H100.", "r²SCAN relaxation and single point, in our DFT code, 3 runs (181 atoms): 383 to 388 s each on 8 vCPUs (Intel Xeon).", "HSE06 relaxation and single point, in our DFT code, 3 runs (181 atoms): 22 to 31 s each on one H100.", "the whole cell's rough r²SCAN force constants, by finite differences, in our DFT code, 5 runs (181 atoms): 203 to 252 s each on one H100."]}